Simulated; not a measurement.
{"property": "nucleation of a metal on a surface: a small cluster", "metal": "Ti", "atoms": 2, "substrate": "θ-TaN(0001), with a full layer of NH in the places of the next N", "series": ["Ti clusters on θ-TaN(0001), with a full layer of NH in the places of the next N, by the number of atoms", "Clusters of 2 atoms on θ-TaN(0001), with a full layer of NH in the places of the next N, by the metal", "Clusters of 2 Ti atoms, by the substrate"], "slab": "The slab was cut from the bulk crystal, with 7 atomic layers, and Ta outermost on both sides before its top was covered. The lowest 3 are held at the bulk's places. Its cell has 108 atoms. θ-TaN has the structure of WC, and isn't the usual hexagonal phase, ε. Barrier films are mostly cubic or amorphous. The full, ordered layer is an idealised ending.", "method": "Plane-wave PAW DFT, with a dipole correction, a 3×3 k-mesh and 0.15 eV of Gaussian smearing, from which the energies are extrapolated to none. PBEsol (cutoff 510 eV) chose the structures. r²SCAN+rVV10 (510 eV) and RPBE (510 eV) relaxed those again wherever they give a value, with no wider search. All are on r²SCAN+rVV10's lattice. In the DFT code each final energy had a search for lower electronic states with collinear spins, which doesn't try every magnetic order. There is no spin–orbit, zero-point or thermal term, and no vibrations were calculated. The free atom is in each method's lowest state, which needn't be the real atom's.", "search": "The learned potentials PET-MAD-S v1.6.0 and PET-OMat-S v1.0.0 (with D3) and a third one relaxed 486 random, grown and altered starts, some of them as deep as the lone adatom, and any that split or came within 4.3 Å of its periodic image was dropped. PBEsol at 450 eV on a 2×2 k-mesh shifted off Γ began to relax 18 of their low structures, and went on with 3, of which 2 had the full settings. A potential also chose some of the relaxations' steps, but every structure here ends on DFT's own forces (at most 0.06 eV/Å, or 0.08 in the other relaxed methods).", "definitions": "On the learned potentials most of this metal's clusters break bonds of this surface, so flat and heaped ones aren't compared. The energies are of the lowest structure that was met by relaxing clusters onto the surface, and include any reaction, so the binding against free atoms is only a lower bound. A positive binding is a gain.", "known_errors": "This method missed our own marks against measurements. In r²SCAN+rVV10, dimers' binding on metals had a median error of 47% (0.09 eV; always guessing the measured median gives 34%), too strong in 6 of 14, with the right sign in 10 of 11 changes over 0.1 eV. Lone atoms' binding, nearly all on metals, had a median error of 26% (0.53 eV; always guessing the measured median gives 15%), too strong in 21 of 26, with the right sign in 48 of 62 changes over 0.1 eV. Whether the flat cluster of six is the lower gave the observed wetting in 50 of 59 pairs, and wrongly said 'wets' in 9 and 'does not wet' in 0, while guessing that metals alone are wetted gets 50. No nitride, silica or passivated face was among these. A search of twice the effort from another seed, on 5 random pairs of this sort, ended over 0.1 eV lower for 3 of 10 structures and as much higher for 1 (by at most 0.6 eV, or 4% of that one's binding against free atoms).", "doubts": ["Some of these results are doubtful; see the notes after them."], "energies_eV": {"binding per atom, against lone adatoms": {"PBEsol": 0.15, "r²SCAN+rVV10": 0.04, "RPBE": -0.02}, "energy per atom over the bulk metal": {"PBEsol": -1.47, "r²SCAN+rVV10": -1.73, "RPBE": -1.33}, "binding per atom, against free atoms": {"PBEsol": 7.3, "r²SCAN+rVV10": 6.61, "RPBE": 6.14}}, "agreement_on_the_sign": {"binding per atom, against lone adatoms": "too close to tell, as a value is within 0.04 eV of zero"}, "structures_in_PBEsol": {"surface_cell_ang": [[10.15, 0.0], [-5.07, 8.79]], "lowest": {"shape": "a line", "distances_between_neighbours_ang": [2.83], "each_atom's_nearest_in_the_slab_ang": ["H 1.80, N 1.95, N 1.95, H 1.96, N 2.00", "N 1.83, H 1.89, N 1.95, N 1.99"], "heights_over_the_clean_slab's_highest_atom_but_H_ang": [1.11, 1.02], "slab_bonds_parted": {"H–N": 2}, "largest_move_of_a_slab_atom_but_H_ang": 0.16, "bader_charge_e": 3.4, "atoms'_Hirshfeld_moments_muB": [0.0, 0.0], "moment_of_the_cell_muB": 0.0, "work_function_eV": 3.29, "binding_within_the_cluster_lifted_off_and_frozen_eV": 2.27, "binding_of_that_frozen_cluster_to_the_slab_eV": 12.33, "distance_to_its_periodic_image_ang": 7.7, "atoms_from_its_middle_ang": ["Ti 1.27 -0.63 0.04", "Ti -1.27 0.63 -0.04"], "nearest_slab_atoms_ang": ["H 2.21 -0.82 1.56", "N -2.11 -0.68 -1.00", "H -0.21 -0.22 1.27", "N 0.44 0.81 -0.97", "N 0.45 -2.11 -0.94", "N -2.08 2.22 -0.92", "N 2.99 -0.67 -0.97", "H 3.47 -0.69 -0.05", "H 0.01 -2.72 -0.22", "H -2.45 2.91 -0.22", "Ta -0.42 -0.68 -2.32", "Ta -2.98 0.81 -2.29", "Ta 2.13 0.81 -2.28", "Ta -0.40 2.28 -2.28", "Ta 2.14 -2.16 -2.28", "H 2.97 2.27 -0.03", "H 2.99 -3.54 -0.02", "H -4.66 0.79 -0.03"]}}, "lone_adatom": {"binding_against_the_free_atom_eV": {"PBEsol": 7.15, "r²SCAN+rVV10": 6.57, "RPBE": 6.16}, "in_PBEsol": {"each_atom's_nearest_in_the_slab_ang": ["H 1.80, N 1.83, N 1.97, N 1.97"], "heights_over_the_clean_slab's_highest_atom_but_H_ang": [1.06], "slab_bonds_parted": {"H–N": 1}, "largest_move_of_a_slab_atom_but_H_ang": 0.14, "bader_charge_e": 1.75, "atoms'_Hirshfeld_moments_muB": [0.0], "moment_of_the_cell_muB": 0.0, "work_function_eV": 3.6}}, "free_atom's_unpaired_electrons": {"PBEsol": 4.0, "r²SCAN+rVV10": 4.0, "RPBE": 3.7}, "bulk_metal_cohesive_energy_eV": {"PBEsol": 5.82, "r²SCAN+rVV10": 4.88, "RPBE": 4.81}, "clean_slab_in_PBEsol": {"work_function_eV": 2.85}, "notes_on_the_results": {"doubts": ["On the learned potentials, bonds of the slab parted under 94% of the clusters of four that were let down on it. Such structures are many, so a lower one may well have been missed, for the lone adatom too.", "The program questioned the state or energy of the clean slab in r²SCAN+rVV10 (lower_energy_magnetic_state).", "The clean slab is magnetic in r²SCAN+rVV10, which may be an artefact, and the energies there include whatever of that magnetism the metal quenches."]}, "run_times": ["relaxations with a learned potential, and not DFT, 3 runs (109 to 110 atoms): 10 to 13 s each on one shared H100.", "search for a cluster's structures on the learned potential PET-MAD-S v1.6.0, 2 runs (109 to 110 atoms): 454 to 872 s each on 8 vCPUs (AMD EPYC, Intel Xeon).", "search for a cluster's structures on the learned potential PET-OMat-S v1.0.0, 2 runs (109 to 110 atoms): 276 to 651 s each on 8 vCPUs (AMD EPYC, Intel Xeon).", "PBEsol points of a first look at a cluster, in the DFT code, 9 runs (109 to 110 atoms): 148 to 380 s each on 16 vCPUs (AMD EPYC, AMD EPYC 9755, Intel Xeon, Intel Xeon 6975P-C, Intel Xeon Platinum 8488C).", "PBEsol points of a first look at a cluster (first steps chosen on PET-MAD-S v1.6.0, corrected to them), in the DFT code, 3 runs (109 to 110 atoms): 125 to 401 s each on 16 vCPUs (AMD EPYC 9R45, Intel Xeon).", "PBEsol points of a first look at a cluster (first steps chosen on PET-OMat-S v1.0.0, corrected to them), in the DFT code, 4 runs (109 to 110 atoms): 207 to 566 s each on 16 vCPUs (Intel Xeon, Intel Xeon 6975P-C).", "PBEsol points that relax a cluster, with the search for lower states (first steps chosen on PET-OMat-S v1.0.0, corrected to them), in the DFT code (110 atoms): 811 s on 32 vCPUs (AMD EPYC 9755).", "search for a cluster's structures at the lone adatom's depth, on the learned potential PET-MAD-S v1.6.0, 3 runs (110 atoms): 75 to 175 s each on 16 vCPUs (AMD EPYC, Intel Xeon).", "search for a cluster's structures at the lone adatom's depth, on the learned potential PET-OMat-S v1.0.0, 3 runs (110 atoms): 64 to 119 s each on 16 vCPUs (AMD EPYC, Intel Xeon).", "PBEsol points of a first look at a cluster (first steps chosen on PET-MAD-S v1.6.0, corrected to them), in the DFT code, 3 runs (110 atoms): 22 to 46 s each on one H100.", "PBEsol points that relax a cluster, with the search for lower states (first steps chosen on PET-MAD-S v1.6.0, corrected to them), in the DFT code (110 atoms): 47 s on one H100.", "PBEsol points of a first look at a cluster (first steps chosen on PET-OMat-S v1.0.0, corrected to them), in the DFT code, 2 runs (110 atoms): 19 to 21 s each on one H100.", "r²SCAN+rVV10 points that relax a cluster, with the search for lower states (first steps chosen on PET-MAD-S v1.6.0, corrected to them), in the DFT code (110 atoms): 143 s on one H100.", "RPBE points that relax a cluster, with the search for lower states (first steps chosen on PET-MAD-S v1.6.0, corrected to them), in the DFT code (110 atoms): 61 s on one H100.", "PBEsol single points of a cluster lifted off its slab, with the search for lower states, in the DFT code (2 atoms): 14 s on one H100.", "r²SCAN+rVV10 relaxation of a clean slab (108 atoms): 5,467 s on 16 vCPUs (AMD EPYC).", "PBEsol relaxation of a clean slab, 2 runs (108 atoms): 94 to 536 s each on 16 vCPUs (AMD EPYC).", "test of whether clusters break a slab's bonds, on the learned potential PET-MAD-S v1.6.0 (112 atoms): 424 s on 4 vCPUs (AMD EPYC).", "test of whether clusters break a slab's bonds, on the learned potential PET-OMat-S v1.0.0 (112 atoms): 331 s on 4 vCPUs (AMD EPYC).", "drawing of a cluster's random starts, 5 runs (109 to 111 atoms): 2 s each on 4 vCPUs (AMD EPYC, Intel Xeon).", "PBEsol points that relax a cluster, with the search for lower states (first steps chosen on PET-MAD-S v1.6.0, corrected to them), in the DFT code (109 atoms): 920 s on 32 vCPUs (Intel Xeon).", "r²SCAN+rVV10 points that relax a cluster, with the search for lower states (first steps chosen on PET-MAD-S v1.6.0, corrected to them), in the DFT code (109 atoms): 4,453 s on 32 vCPUs (AMD EPYC 9755).", "RPBE relaxation of a clean slab, 2 runs (108 atoms): 120 to 1,288 s each on 16 vCPUs (AMD EPYC).", "RPBE points that relax a cluster, with the search for lower states (first steps chosen on PET-MAD-S v1.6.0, corrected to them), in the DFT code (109 atoms): 526 s on 32 vCPUs (Intel Xeon).", "PBEsol single point of a clean slab, with the search for lower states, in the DFT code (108 atoms): 505 s on 16 vCPUs (AMD EPYC).", "PBEsol states of a free atom in the DFT code (1 atoms): 69 s on 8 vCPUs (AMD EPYC).", "PBEsol relaxation of a bulk metal in the DFT code (2 atoms): 9 s on 8 vCPUs (AMD EPYC).", "r²SCAN+rVV10 single point of a clean slab, with the search for lower states, in the DFT code (108 atoms): 3,111 s on 16 vCPUs (AMD EPYC).", "r²SCAN+rVV10 states of a free atom in the DFT code (1 atoms): 75 s on 8 vCPUs (AMD EPYC).", "r²SCAN+rVV10 relaxation of a bulk metal in the DFT code (2 atoms): 17 s on 8 vCPUs (AMD EPYC).", "RPBE single point of a clean slab, with the search for lower states, in the DFT code (108 atoms): 939 s on 16 vCPUs (AMD EPYC).", "RPBE states of a free atom in the DFT code (1 atoms): 61 s on 8 vCPUs (AMD EPYC).", "RPBE relaxation of a bulk metal in the DFT code (2 atoms): 9 s on 8 vCPUs (AMD EPYC)."]}